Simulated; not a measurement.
{"formula": "Y3Rh2", "space_group": "R-3", "property": "Bader charges", "method": {"name": "r²SCAN, with Bader's analysis of the density", "program": "our DFT code", "known_error": "In our tests on over 100 crystals, our DFT code's and VASP's mean charges of an element differed by 0.01 e in the median, and by about 0.3 e at most, in perchlorates, where our DFT code's match a calculation with all the electrons."}, "notes": ["Sites are numbered by element in the order of the structure's list, and are given only where an element's atoms differ by 0.05 e or more.", "A Bader charge is not an oxidation state: in a salt it's usually smaller, and in an alloy it also counts how the atoms share the space.", "Our own script averages the atoms' charges, and gives any maximum of the density on a bond between two like atoms of a non-metal or metalloid to those atoms.", "Electrons between the atoms, as in an electride, count as an atom's unless the density has a maximum there."], "values": {"mean_charges_e": {"Y": 1.46, "Rh": -2.19}, "charges_of_unlike_sites_e": {"Y1": 1.46, "Y2": 1.5, "Y3": 1.44}, "mean_basin_volumes_Å3": {"Y": 17.9, "Rh": 31.5}}, "structure": {"cell": {"a": 8.589, "c": 16.455}, "sites": [["Y", "3a", 0, 0, 0], ["Y", "6c", 0, 0, 0.2029], ["Y", "18f", 0.0133, 0.2605, 0.5945], ["Rh", "18f", 0.0194, 0.6171, 0.5686]], "relaxed_in": "r²SCAN", "starting_structure": "a guess, made by putting other elements into another crystal's structure, and relaxing or resizing it with learned potentials"}, "ground_state": {"method": "r²SCAN", "program": "our DFT code", "energy_above_hull_meV_per_atom": 7, "magnetic_order": "none"}, "run_times": {"this_property": ["Our DFT code, r²SCAN single point with Bader charges (15 atoms, 324 k-points): 24 s on 16 vCPUs (Intel Xeon)."]}}